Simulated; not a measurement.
{"material": "F-43m BeSe(110) on P6₃/mmc InSe(0001)", "family": "junctions of semiconductors and insulators", "design": {"substrate": "InSe", "film": "BeSe", "fit": 1}, "method": "One abrupt interface between two stoichiometric slabs in vacuum, at 0 K, with the film strained to the substrate. Indices are on the axes of each space group's standard setting. Each crystal was relaxed beforehand in r²SCAN+rVV10 in VASP. The learned potential PET-MAD ranked its faces and endings, and with D3 chose the arrangement, and but for magnetic metals and some other magnets set the film's thinning and inner displacements and each slab's far face, which DFT holds as they are. r²SCAN+rVV10 in our DFT code (PAW, 480 eV, dipole correction) relaxed up to 6 Å on each side of the interface, and the same atoms of each slab alone, for up to three pairs of endings. The values are those of the pair with the highest work of separation less the cost of its two cuts, which is the potential's less what the bare slabs gain in DFT. Band edges are those of the unstrained bulk crystals in HSE06, plus any spin–orbit shift from r²SCAN in VASP, lined up by the atoms' potentials in each slab's middle, and followed to the interface along any field there.", "check_against_measurements": {"summary": "The valence offsets were compared with published measurements on 103 pairs, whatever face was measured, and the conduction offsets on 40, many of them derived from measured gaps. They were 0.91 and 0.93 eV off (root mean square). Half of the valence offsets were within 0.38 eV, but 19 missed by over 1 eV, and the worst by 3.9 eV. Sorted afterwards, those with a face that is said to be made neutral by a partly filled plane, or with a warning of a field, did no better than predicting no change, and those with a gap of over 6 eV were about 1.2 eV off. The work and the dipole are unchecked. About a fifth of the library was added after this comparison: most of its magnets, ordered alloys and semimetals, every crystal of over 24 atoms, and those with Pr, Nd or a noble gas.", "properties": {"valence offset": {"bar": "missed, with a mean error in a change of 0.92 eV, against a bar of 0.35 and 1.76 for predicting no change", "least_change_taken_as_resolved": "0.95 eV"}, "conduction offset": {"bar": "missed, with a mean error in a change of 0.70 eV, against a bar of 0.35 and 1.42 for predicting no change", "least_change_taken_as_resolved": "0.95 eV"}}}, "known_limit": "Our DFT code often warns that a k-mesh, which is shifted off Γ, lacks the crystal's symmetry. For 107 bulk crystals with that warning, the HSE06 gaps were within 0.1 eV of VASP's. Its effect on the slabs is untested.", "warnings": ["Nothing tests how far the two crystals would react in time, or whether this interface could be grown. Other faces, endings or oxygen contents can give very different values."], "substrate": {"formula": "InSe", "space_group": "P6_3/mmc", "lattice_lengths_A": [4.026, 4.026, 16.911], "face": "(0001)", "cells_in_the_ending": 1, "outer_planes_before_relaxing": "Se, In at 1.3 Å", "on_the_relaxed_bare_face": "each element's outermost atom lies at a depth of 0.0 Å for Se and 1.3 Å for In", "hse06_gap_eV": 1.12, "r2scan_rvv10_gap_without_spin_orbit_coupling_eV": 0.81, "spin_orbit_coupling_included": true, "bare_ionisation_energy_eV": 5.69, "bare_electron_affinity_eV": 4.57}, "film": {"formula": "BeSe", "space_group": "F-43m", "lattice_lengths_A": [5.156, 5.156, 5.156], "face": "(110)", "cells_in_the_ending": 1, "outer_planes_before_relaxing": "BeSe, BeSe at 1.8 Å", "on_the_relaxed_bare_face": "each element's outermost atom lies at a depth of 0.0 Å for Se and 0.6 Å for Be", "note": "The lattice lengths are the unstrained crystal's, and the bare levels the strained film's.", "hse06_gap_eV": 3.34, "r2scan_rvv10_gap_without_spin_orbit_coupling_eV": 3.06, "spin_orbit_coupling_included": true, "bare_ionisation_energy_eV": 6.23, "bare_electron_affinity_eV": 2.9}, "fit": "4 cells of BeSe(110) on 5 of InSe(0001), with [1-10] along [1-100], in 70.2 Å² and 140 atoms; the film is strained by −2.4% and −4.4% in the plane and +1.7% along its normal", "values": {"valence_offset_eV": -0.57, "conduction_offset_eV": 1.64, "work_of_separation_J_per_m2": 0.22, "shortest_distance_across_A": 3.66, "interface_dipole_eV": -0.03, "alignment": "straddling (type I), with the lower conduction edge in InSe and the higher valence edge in InSe"}, "standard_errors": {}, "definitions": {"valence_offset_eV": "The film's valence edge less the substrate's.", "conduction_offset_eV": "The film's conduction edge less the substrate's.", "work_of_separation_J_per_m2": "The energy to part the interface into two relaxed slabs, with the film still strained.", "shortest_distance_across_A": "The shortest distance between an atom of the substrate and one of the film.", "interface_dipole_eV": "How far joining raises the film's levels against the substrate's, from where a common vacuum level puts them."}, "search": ["the learned potential PET-MAD, with D3's dispersion, relaxed 32 placings, and has a work of separation of 0.24 J/m² for this one", "InSe ends, before relaxing and in one cell of its face, in Se, In at 1.3 Å", "BeSe ends, before relaxing and in one cell of its face, in BeSe, BeSe at 1.8 Å"], "other_endings": [], "bonding": "shortest distance across 3.66 Å (Se–Se, the film's atom first); contacts within 1.17 times their covalent radii and 0.7 Å of both atoms' shortest: none", "structure": {"cell_A": [[0.0, 6.973, 0.0], [-10.064, -3.486, 0.0], [0.0, 0.0, 56.0]], "symbols": "Se In In Se Se In In Se Se In In Se Se In In Se Se In In Se Se In In Se Se In In Se Se In In Se Se In In Se Se In In Se Se In In Se Se In In Se Se In In Se Se In In Se Se In In Se Be Se Be Se Be Se Be Se Be Se Be Se Be Se Be Se Be Se Be Se Be Se Be Se Be Se Be Se Be Se Be Se Be Se Be Se Be Se Be Se Be Se Be Se Be Se Be Se Be Se Be Se Be Se Be Se Be Se Be Se Be Se Be Se Be Se Be Se Be Se Be Se Be Se Be Se Be Se Be Se", "substrate_atoms": 60, "positions_from_the_learned_potential_A": [[-8.04, 2.33, 6.83], [-6.03, 1.17, 8.1], [-6.04, 1.16, 10.89], [-8.05, 2.32, 12.16], [-6.04, 1.16, 15.29], [-8.05, 2.32, 16.56], [-8.05, 2.32, 19.35], [-6.04, 1.16, 20.62], [-8.05, 2.32, 23.75], [-6.04, 1.17, 25.02], [-6.04, 1.17, 27.82], [-8.07, 2.31, 29.07], [-4.02, 2.33, 6.83], [-2.01, 1.17, 8.1], [-2.01, 1.16, 10.89], [-4.03, 2.32, 12.16], [-2.01, 1.16, 15.29], [-4.03, 2.32, 16.56], [-4.03, 2.32, 19.35], [-2.01, 1.16, 20.62], [-4.03, 2.32, 23.75], [-2.01, 1.17, 25.02], [-2.02, 1.17, 27.83], [-4.04, 2.32, 29.12], [-6.03, -1.16, 6.83], [-4.02, 4.66, 8.1], [-4.03, 4.65, 10.89], [-6.04, -1.16, 12.16], [-4.03, 4.65, 15.29], [-6.04, -1.16, 16.56], [-6.04, -1.16, 19.35], [-4.03, 4.65, 20.62], [-6.04, -1.16, 23.75], [-4.03, 4.64, 25.0], [-4.03, 4.61, 27.79], [-6.03, -1.17, 29.04], [-10.06, -1.16, 6.83], [-8.05, -2.32, 8.1], [-8.05, -2.32, 10.89], [0.0, 2.32, 12.16], [-8.05, -2.32, 15.29], [0.0, 2.32, 16.56], [0.0, 2.32, 19.35], [-8.05, -2.32, 20.62], [0.0, 2.32, 23.75], [-8.05, -2.32, 25.02], [-8.06, -2.34, 27.81], [-10.06, -1.17, 29.1], [-2.01, 5.82, 6.83], [-10.06, 1.17, 8.1], [0.0, 4.65, 10.89], [-2.01, 5.81, 12.16], [0.0, 4.65, 15.29], [-2.01, 5.81, 16.56], [-2.01, 5.81, 19.35], [0.0, 4.65, 20.62], [-2.01, 5.81, 23.75], [-10.06, 1.16, 25.01], [-10.06, 1.14, 27.79], [-2.02, 5.8, 29.02], [-3.33, 0.59, 48.59], [-4.36, 2.33, 49.17], [-5.46, 2.33, 47.24], [-1.73, 0.59, 47.15], [-2.96, 0.59, 45.3], [-4.26, 2.33, 45.34], [-5.47, 2.33, 43.48], [-1.73, 0.59, 43.48], [-2.95, 0.59, 41.63], [-4.25, 2.34, 41.63], [-5.47, 2.33, 39.77], [-1.73, 0.59, 39.77], [-2.95, 0.59, 37.92], [-4.25, 2.34, 37.92], [-5.48, 2.33, 36.1], [-1.74, 0.59, 36.06], [-2.94, 0.59, 34.17], [-4.25, 2.33, 34.25], [-5.83, 2.33, 32.79], [-1.84, 0.59, 32.23], [-8.36, 4.07, 48.59], [-9.39, -1.16, 49.17], [-0.43, 2.33, 47.24], [-6.76, 4.08, 47.15], [-7.99, 4.08, 45.3], [-9.29, -1.15, 45.34], [-0.44, 2.33, 43.48], [-6.76, 4.08, 43.48], [-7.98, 4.08, 41.63], [-9.28, -1.15, 41.63], [-0.44, 2.33, 39.77], [-6.76, 4.08, 39.77], [-7.98, 4.08, 37.92], [-9.28, -1.15, 37.92], [-0.44, 2.33, 36.09], [-6.78, 4.08, 36.06], [-7.97, 4.07, 34.16], [-9.28, -1.15, 34.24], [-0.79, 2.33, 32.79], [-6.87, 4.07, 32.23], [-3.33, 4.07, 48.59], [-4.36, -1.16, 49.17], [-5.46, -1.15, 47.24], [-1.73, 4.08, 47.15], [-2.96, 4.08, 45.3], [-4.26, -1.15, 45.34], [-5.47, -1.15, 43.48], [-1.73, 4.08, 43.48], [-2.95, 4.08, 41.63], [-4.25, -1.15, 41.63], [-5.47, -1.15, 39.77], [-1.73, 4.08, 39.77], [-2.95, 4.08, 37.92], [-4.25, -1.15, 37.92], [-5.48, -1.15, 36.1], [-1.74, 4.08, 36.06], [-2.94, 4.07, 34.17], [-4.24, -1.15, 34.25], [-5.83, -1.16, 32.8], [-1.84, 4.07, 32.23], [-8.36, 0.59, 48.59], [-9.39, 2.33, 49.17], [-0.43, 5.82, 47.24], [-6.76, 0.59, 47.15], [-7.99, 0.59, 45.3], [-9.29, 2.33, 45.34], [-0.44, 5.82, 43.48], [-6.76, 0.59, 43.48], [-7.98, 0.59, 41.63], [-9.28, 2.34, 41.63], [-0.44, 5.82, 39.77], [-6.76, 0.59, 39.77], [-7.98, 0.59, 37.92], [-9.28, 2.34, 37.92], [-0.44, 5.82, 36.1], [-6.77, 0.59, 36.06], [-7.97, 0.59, 34.16], [-9.28, 2.33, 34.25], [-0.8, 5.82, 32.8], [-6.87, 0.59, 32.23]], "relaxed_positions_A": [[-8.04, 2.33, 6.83], [-6.03, 1.17, 8.1], [-6.04, 1.16, 10.89], [-8.05, 2.32, 12.16], [-6.04, 1.16, 15.29], [-8.05, 2.32, 16.56], [-8.05, 2.32, 19.35], [-6.04, 1.16, 20.62], [-8.05, 2.32, 23.75], [-6.04, 1.16, 25.01], [-6.04, 1.17, 27.8], [-8.07, 2.32, 29.06], [-4.02, 2.33, 6.83], [-2.01, 1.17, 8.1], [-2.01, 1.16, 10.89], [-4.03, 2.32, 12.16], [-2.01, 1.16, 15.29], [-4.03, 2.32, 16.56], [-4.03, 2.32, 19.35], [-2.01, 1.16, 20.62], [-4.03, 2.32, 23.75], [-2.01, 1.17, 25.02], [-2.02, 1.18, 27.81], [-4.04, 2.32, 29.1], [-6.03, -1.16, 6.83], [-4.02, 4.66, 8.1], [-4.03, 4.65, 10.89], [-6.04, -1.16, 12.16], [-4.03, 4.65, 15.29], [-6.04, -1.16, 16.56], [-6.04, -1.16, 19.35], [-4.03, 4.65, 20.62], [-6.04, -1.16, 23.75], [-4.03, 4.64, 25.0], [-4.03, 4.62, 27.78], [-6.02, -1.17, 29.03], [-10.06, -1.16, 6.83], [-8.05, -2.32, 8.1], [-8.05, -2.32, 10.89], [0.0, 2.32, 12.16], [-8.05, -2.32, 15.29], [0.0, 2.32, 16.56], [0.0, 2.32, 19.35], [-8.05, -2.32, 20.62], [0.0, 2.32, 23.75], [-8.05, -2.32, 25.01], [-8.06, -2.33, 27.8], [-10.06, -1.16, 29.09], [-2.01, 5.82, 6.83], [-10.06, 1.17, 8.1], [0.0, 4.65, 10.89], [-2.01, 5.81, 12.16], [0.0, 4.65, 15.29], [-2.01, 5.81, 16.56], [-2.01, 5.81, 19.35], [0.0, 4.65, 20.62], [-2.01, 5.81, 23.75], [-10.06, 1.16, 25.0], [-10.06, 1.14, 27.78], [-2.01, 5.8, 29.01], [-3.33, 0.58, 48.61], [-4.36, 2.33, 49.19], [-5.46, 2.33, 47.25], [-1.74, 0.59, 47.17], [-2.97, 0.59, 45.32], [-4.26, 2.33, 45.35], [-5.47, 2.33, 43.49], [-1.74, 0.59, 43.49], [-2.96, 0.59, 41.64], [-4.25, 2.33, 41.64], [-5.47, 2.33, 39.79], [-1.74, 0.59, 39.79], [-2.96, 0.59, 37.94], [-4.25, 2.33, 37.94], [-5.48, 2.33, 36.1], [-1.75, 0.59, 36.07], [-2.94, 0.59, 34.17], [-4.25, 2.33, 34.25], [-5.82, 2.33, 32.78], [-1.84, 0.59, 32.24], [-8.36, 4.07, 48.61], [-9.4, -1.16, 49.19], [-0.43, 2.33, 47.25], [-6.77, 4.07, 47.17], [-8.0, 4.07, 45.32], [-9.3, -1.16, 45.35], [-0.44, 2.33, 43.49], [-6.77, 4.08, 43.49], [-7.99, 4.07, 41.64], [-9.28, -1.15, 41.64], [-0.44, 2.33, 39.79], [-6.77, 4.08, 39.79], [-7.99, 4.07, 37.94], [-9.28, -1.15, 37.94], [-0.44, 2.33, 36.1], [-6.78, 4.08, 36.07], [-7.98, 4.07, 34.17], [-9.28, -1.15, 34.25], [-0.78, 2.33, 32.78], [-6.87, 4.07, 32.23], [-3.33, 4.07, 48.61], [-4.36, -1.16, 49.19], [-5.46, -1.16, 47.25], [-1.74, 4.07, 47.17], [-2.97, 4.07, 45.32], [-4.26, -1.16, 45.35], [-5.47, -1.16, 43.49], [-1.74, 4.08, 43.49], [-2.96, 4.07, 41.64], [-4.25, -1.15, 41.64], [-5.47, -1.16, 39.79], [-1.74, 4.08, 39.79], [-2.96, 4.07, 37.94], [-4.25, -1.15, 37.94], [-5.48, -1.15, 36.1], [-1.75, 4.07, 36.07], [-2.94, 4.07, 34.17], [-4.25, -1.16, 34.25], [-5.82, -1.16, 32.79], [-1.84, 4.07, 32.23], [-8.36, 0.58, 48.61], [-9.4, 2.33, 49.19], [-0.43, 5.82, 47.25], [-6.77, 0.59, 47.17], [-8.0, 0.59, 45.32], [-9.3, 2.33, 45.35], [-0.44, 5.82, 43.49], [-6.77, 0.59, 43.49], [-7.99, 0.59, 41.64], [-9.28, 2.33, 41.64], [-0.44, 5.82, 39.79], [-6.77, 0.59, 39.79], [-7.99, 0.59, 37.94], [-9.28, 2.33, 37.94], [-0.45, 5.82, 36.1], [-6.78, 0.59, 36.07], [-7.97, 0.59, 34.17], [-9.28, 2.33, 34.25], [-0.79, 5.82, 32.79], [-6.87, 0.59, 32.23]], "largest_force_eV_per_A": 0.012}, "run_times": ["structure search with the learned potential PET-MAD and D3 (140 atoms): 128 s on 16 vCPUs (Intel Xeon).", "r²SCAN+rVV10 potentials and edges of a bulk crystal in our DFT code, 2 runs (2 to 8 atoms): 5 to 8 s each on 16 vCPUs (Intel Xeon).", "HSE06 band edges of a bulk crystal in our DFT code, 2 runs (2 to 8 atoms): 9 to 14 s each on 16 vCPUs (AMD EPYC, Intel Xeon).", "r²SCAN+rVV10 relaxation of a slab in our DFT code, 3 runs (60 to 140 atoms): 66 to 374 s each on 16 vCPUs (AMD EPYC).", "r²SCAN+rVV10 single point of a slab in our DFT code, 3 runs (60 to 140 atoms): 19 to 172 s each on 16 vCPUs (AMD EPYC)."]}